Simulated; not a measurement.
{"material": "Fm-3m Fe₃Si(110) on Fm-3m CrN(100)", "family": "metals on semiconductors and insulators", "design": {"substrate": "CrN", "film": "Fe3Si", "fit": 1}, "method": "One abrupt interface between two stoichiometric slabs in vacuum, at 0 K, with the film strained to the substrate. Indices are on the axes of each space group's standard setting. Each crystal was relaxed beforehand in r²SCAN+rVV10 in VASP. The learned potential PET-MAD ranked its faces and endings, and with D3 chose the arrangement, and but for magnetic metals and some other magnets set the film's thinning and inner displacements and each slab's far face, which DFT holds as they are. r²SCAN+rVV10 in our DFT code (PAW, 480 eV, dipole correction) relaxed up to 6 Å on each side of the interface, and the same atoms of each slab alone, for up to three pairs of endings. The values are those of the pair with the highest work of separation less the cost of its two cuts, which is the potential's less what the bare slabs gain in DFT. Band edges are those of the unstrained bulk crystals in HSE06, plus any spin–orbit shift from r²SCAN in VASP, lined up by the atoms' potentials in each slab's middle, and followed to the interface along any field there.", "check_against_measurements": {"summary": "The barriers were compared with published measurements on 249 pairs, whatever face was measured and with a pair's two barriers related by its measured gap, and were 0.45 eV off for electrons and 0.53 for holes (root mean square), with the largest misses on wide gaps. Their differences between two substrates under one metal beat predicting none, though for electrons only narrowly without the gaps of over 5 eV, but those between two metals on one substrate didn't: they were 0.44 eV off against 0.38, though 70% of those measured at 0.2 eV or more had the right sign. The works were compared with those of 62 pairs, mostly from liquid drops on ceramics or glass and then raised by 28% (the median by which the solid metals' calculated surface energies exceed their liquids' measured surface tensions), and were 0.76 J/m² too high on average, most of all on nitrides, SiC and diamond, and their differences were worse than predicting none (1.04 against 0.54 J/m²). The dipole is unchecked. Where two metals' barriers were calculated to differ by 0.65 eV or more, the measured difference was typically a third of that, so a ranking of metals is the calculation's, and may not hold in real contacts. The 25 electron barriers that were calculated at 0.6 eV or less, with 1.5 eV or more for holes, were 0.5 eV too low on average. About a fifth of the library was added after this comparison: most of its magnets, ordered alloys and semimetals, every crystal of over 24 atoms, and those with Pr, Nd or a noble gas. Eleven electron barriers with those metals, seven of them Cr's, were then 0.77 eV off, or 0.43 without Cr on BN, which was 2.2 eV too low. Three more were stopped unfinished.", "properties": {"electron barrier": {"bar": "missed, with an error in a change of substrate of 0.63 eV, against a bar of 0.40 and 1.31 for predicting no change", "least_change_taken_as_resolved": "0.65 eV"}, "hole barrier": {"bar": "missed, with an error in a change of substrate of 0.80 eV, against a bar of 0.40 and 1.71 for predicting no change", "least_change_taken_as_resolved": "0.8 eV"}}, "failed": {"a barrier's change between two metals on one substrate": "an error of 0.44 eV, against a bar of 0.40 and 0.38 for predicting no change", "work of separation": "an error in a change of 1.04 J/m², against a bar of 0.45 and 0.54 for predicting no change"}}, "known_limit": "Against measurements of liquid metals on crystals with a gap, this method's works of separation did worse than predicting no change. They are those of ideal, clean faces, and can be many times the measured ones, above all on diamond, SiC and nitrides. Our DFT code often warns that a k-mesh, which is shifted off Γ, lacks the crystal's symmetry. For 107 bulk crystals with that warning, the HSE06 gaps were within 0.1 eV of VASP's. Its effect on the slabs is untested.", "warnings": ["Real CrN has another antiferromagnetic order than this one.", "r²SCAN often makes a magnetic metal's moments too large, as it may Fe₃Si's.", "HSE06 can miss a magnet's gap by over 1 eV. It makes those of iron(III)'s and chromium(III)'s oxides too wide, and those of manganese(II)'s compounds too narrow.", "Only one relative direction of the two magnets' spins was tried.", "Nothing tests how far the two crystals would react in time, or whether this interface could be grown. Other faces, endings or oxygen contents can give very different values."], "substrate": {"formula": "CrN", "space_group": "Fm-3m", "lattice_lengths_A": [4.15, 4.15, 4.15], "face": "(100)", "cells_in_the_ending": 1, "outer_planes_before_relaxing": "Cr₂N₂, Cr₂N₂ at 2.1 Å", "on_the_relaxed_bare_face": "each element's outermost atom lies at a depth of 0.0 Å for N and 0.1 Å for Cr", "space_group_note": "The group is that without the spins. The cell was relaxed in a magnetic order of lower symmetry.", "hse06_gap_eV": 1.62, "r2scan_rvv10_gap_without_spin_orbit_coupling_eV": 0.29, "spin_orbit_coupling_included": false, "bare_ionisation_energy_eV": 4.91, "bare_electron_affinity_eV": 3.29}, "film": {"formula": "Fe3Si", "space_group": "Fm-3m", "lattice_lengths_A": [5.609, 5.609, 5.609], "face": "(110)", "cells_in_the_ending": 1, "outer_planes_before_relaxing": "Fe₃Si, Fe₃Si at 2.0 Å", "on_the_relaxed_bare_face": "each element's outermost atom lies at a depth of 0.0 Å for Fe and 0.1 Å for Si", "note": "The lattice lengths are the unstrained crystal's, and the bare levels the strained film's.", "bare_work_function_eV": 4.8}, "fit": "3 cells of Fe₃Si(110) on 4 of CrN(100), with [001] along [01-1], in 68.8 Å² and 248 atoms; the film is strained by +2.8% and +0.4% in the plane and −1.7% along its normal", "values": {"electron_barrier_eV": 0.58, "hole_barrier_eV": 1.03, "work_of_separation_J_per_m2": 2.65, "shortest_distance_across_A": 1.96, "interface_dipole_eV": 0.92}, "standard_errors": {}, "definitions": {"electron_barrier_eV": "The substrate's conduction edge less the Fermi level.", "hole_barrier_eV": "The Fermi level less the substrate's valence edge.", "work_of_separation_J_per_m2": "The energy to part the interface into two relaxed slabs, with the film still strained.", "shortest_distance_across_A": "The shortest distance between an atom of the substrate and one of the film.", "interface_dipole_eV": "How far joining raises the film's levels against the substrate's, from where a common vacuum level puts them."}, "search": ["the learned potential PET-MAD, with D3's dispersion, relaxed 32 placings, and has a work of separation of 1.70 J/m² for this one", "CrN ends, before relaxing and in one cell of its face, in Cr₂N₂, Cr₂N₂ at 2.1 Å", "Fe₃Si ends, before relaxing and in one cell of its face, in Fe₃Si, Fe₃Si at 2.0 Å", "the potential has no spin, and was given Al in place of Cr and Cr in place of Fe", "in the search, magnetic CrN kept its bulk's structure throughout", "in the search, magnetic Fe₃Si kept its bulk's structure throughout"], "other_endings": [], "bonding": "shortest distance across 1.96 Å (Fe–N, the film's atom first); contacts within 1.17 times their covalent radii and 0.7 Å of both atoms' shortest: Fe–N 5.8 per nm² at 1.96–2.00 Å, Si–Cr 4.4 per nm² at 2.54–2.64 Å, Fe–Cr 11.6 per nm² at 2.55–3.00 Å", "magnetism": ["bulk CrN is antiferromagnetic, with 2.8 µB on Cr, which came lowest from 3 collinear starts in VASP's r²SCAN before it was relaxed, by 23 meV for each magnetic atom; longer and non-collinear orders weren't tried, and the real crystal's may differ", "in our DFT code's spheres, which differ from VASP's, its magnetic atoms nearest the interface have 2.2 to 2.4 µB on Cr, against 2.3 µB on Cr at the bare face; inside the slab they have 2.3 to 2.4 µB on Cr", "CrN's cells are counted as magnetic ones, and its slab's moments needn't cancel", "bulk Fe₃Si is ferromagnetic, with 2.1 to 2.6 µB on Fe and 6.5 µB for each formula unit, which came lowest from 10 collinear starts in VASP's r²SCAN before it was relaxed, by 89 meV for each magnetic atom; longer and non-collinear orders weren't tried, and the real crystal's may differ", "in our DFT code's spheres, which differ from VASP's, its magnetic atoms nearest the interface have 2.5 to 2.9 µB on Fe, against 2.8 µB on Fe at the bare face; inside the slab they have 2.1 to 2.6 µB on Fe", "with spins started as in the bulk, the joined cell has 127.5 µB, and its parts 128.5"], "moments_of_the_structures_atoms_bohr_magnetons": [2.42, -0.0, -2.42, 0.0, 2.35, 0.04, -2.35, -0.04, 2.37, -0.0, -2.36, 0.0, 2.36, -0.0, -2.36, 0.0, 2.37, 0.0, -2.36, -0.0, 2.36, 0.0, -2.36, -0.0, 2.37, 0.0, -2.37, -0.0, 2.33, 0.0, -2.33, -0.0, 2.34, 0.0, -2.34, -0.0, 2.3, -0.0, -2.28, -0.01, 2.29, 0.04, -2.3, 0.04, 2.42, -0.0, -2.42, 0.0, 2.35, 0.04, -2.35, -0.04, 2.37, -0.0, -2.37, 0.0, 2.36, -0.0, -2.36, 0.0, 2.36, 0.0, -2.36, -0.0, 2.36, 0.0, -2.36, -0.0, 2.37, 0.0, -2.37, -0.0, 2.34, -0.0, -2.34, -0.0, 2.35, 0.0, -2.35, -0.0, 2.33, -0.0, -2.31, -0.02, 2.24, 0.04, -2.29, 0.03, 2.42, -0.0, -2.42, 0.0, 2.35, 0.04, -2.35, -0.04, 2.37, -0.0, -2.36, 0.0, 2.36, -0.0, -2.36, 0.0, 2.37, 0.0, -2.36, -0.0, 2.37, 0.0, -2.36, -0.0, 2.37, -0.0, -2.37, -0.0, 2.37, -0.01, -2.36, 0.0, 2.36, -0.0, -2.35, 0.0, 2.37, -0.0, -2.33, -0.01, 2.33, 0.04, -2.34, 0.04, 2.42, -0.0, -2.42, 0.0, 2.35, 0.04, -2.35, -0.04, 2.37, -0.0, -2.37, 0.0, 2.36, -0.0, -2.36, 0.0, 2.36, 0.0, -2.36, -0.0, 2.37, 0.0, -2.36, -0.0, 2.37, -0.0, -2.37, -0.0, 2.37, -0.0, -2.36, -0.0, 2.34, -0.0, -2.35, 0.0, 2.36, -0.0, -2.33, -0.02, 2.44, 0.04, -2.45, 0.04, 2.86, 2.68, 2.68, -0.1, 2.65, 2.19, 2.19, -0.09, 2.64, 2.19, 2.19, -0.09, 2.65, 2.23, 2.23, -0.09, 2.74, 2.01, 2.01, -0.08, 2.85, 2.57, 2.58, -0.08, 2.86, 2.68, 2.68, -0.1, 2.65, 2.18, 2.18, -0.09, 2.64, 2.22, 2.22, -0.09, 2.67, 2.3, 2.3, -0.09, 2.71, 2.05, 2.04, -0.08, 2.88, 2.56, 2.52, -0.07, 2.86, 2.68, 2.68, -0.1, 2.65, 2.18, 2.18, -0.09, 2.64, 2.11, 2.11, -0.09, 2.61, 2.29, 2.29, -0.07, 2.7, 2.05, 2.06, -0.08, 2.61, 2.52, 2.48, -0.08], "structure": {"cell_A": [[0.0, 5.765, 0.0], [-11.941, 0.0, 0.0], [0.0, 0.0, 46.08]], "symbols": "Cr N Cr N Cr N Cr N Cr N Cr N Cr N Cr N Cr N Cr N Cr N Cr N Cr N Cr N Cr N Cr N Cr N Cr N Cr N Cr N Cr N Cr N Cr N Cr N Cr N Cr N Cr N Cr N Cr N Cr N Cr N Cr N Cr N Cr N Cr N Cr N Cr N Cr N Cr N Cr N Cr N Cr N Cr N Cr N Cr N Cr N Cr N Cr N Cr N Cr N Cr N Cr N Cr N Cr N Cr N Cr N Cr N Cr N Cr N Cr N Cr N Cr N Cr N Cr N Cr N Cr N Cr N Cr N Cr N Cr N Cr N Cr N Cr N Cr N Cr N Cr N Cr N Cr N Cr N Cr N Cr N Cr N Cr N Cr N Cr N Cr N Cr N Cr N Fe Fe Fe Si Fe Fe Fe Si Fe Fe Fe Si Fe Fe Fe Si Fe Fe Fe Si Fe Fe Fe Si Fe Fe Fe Si Fe Fe Fe Si Fe Fe Fe Si Fe Fe Fe Si Fe Fe Fe Si Fe Fe Fe Si Fe Fe Fe Si Fe Fe Fe Si Fe Fe Fe Si Fe Fe Fe Si Fe Fe Fe Si Fe Fe Fe Si", "substrate_atoms": 176, "positions_from_the_learned_potential_A": [[-5.97, 1.84, 6.6], [-7.46, 3.28, 6.6], [-5.97, 4.72, 6.6], [-7.46, 0.4, 6.6], [-7.46, 3.38, 8.68], [-5.97, 4.83, 8.68], [-7.46, 0.5, 8.68], [-5.97, 1.94, 8.68], [-5.97, 4.93, 10.75], [-7.46, 0.61, 10.75], [-5.97, 2.05, 10.75], [-7.46, 3.49, 10.75], [-7.46, 0.71, 12.82], [-5.97, 2.15, 12.82], [-7.46, 3.59, 12.82], [-5.97, 5.03, 12.82], [-5.97, 2.26, 14.89], [-7.46, 3.7, 14.89], [-5.97, 5.14, 14.89], [-7.46, 0.82, 14.89], [-7.46, 3.8, 16.97], [-5.97, 5.24, 16.97], [-7.46, 0.92, 16.97], [-5.97, 2.36, 16.97], [-5.97, 5.35, 19.04], [-7.46, 1.02, 19.04], [-5.97, 2.47, 19.04], [-7.46, 3.91, 19.04], [-7.46, 1.13, 21.11], [-5.97, 2.57, 21.11], [-7.46, 4.01, 21.11], [-5.97, 5.45, 21.11], [-5.97, 2.67, 23.18], [-7.46, 4.12, 23.18], [-5.97, 5.56, 23.18], [-7.46, 1.23, 23.18], [-7.46, 4.22, 25.26], [-5.97, 5.66, 25.26], [-7.46, 1.34, 25.26], [-5.97, 2.78, 25.26], [-8.96, -0.0, 27.33], [-7.46, 1.44, 27.33], [-8.96, 2.88, 27.33], [-7.46, 4.32, 27.33], [-2.99, 1.84, 6.6], [-4.48, 3.28, 6.6], [-2.99, 4.72, 6.6], [-4.48, 0.4, 6.6], [-4.48, 3.38, 8.68], [-2.99, 4.83, 8.68], [-4.48, 0.5, 8.68], [-2.99, 1.94, 8.68], [-2.99, 4.93, 10.75], [-4.48, 0.61, 10.75], [-2.99, 2.05, 10.75], [-4.48, 3.49, 10.75], [-4.48, 0.71, 12.82], [-2.99, 2.15, 12.82], [-4.48, 3.59, 12.82], [-2.99, 5.03, 12.82], [-2.99, 2.26, 14.89], [-4.48, 3.7, 14.89], [-2.99, 5.14, 14.89], [-4.48, 0.82, 14.89], [-4.48, 3.8, 16.97], [-2.99, 5.24, 16.97], [-4.48, 0.92, 16.97], [-2.99, 2.36, 16.97], [-2.99, 5.35, 19.04], [-4.48, 1.02, 19.04], [-2.99, 2.47, 19.04], [-4.48, 3.91, 19.04], [-4.48, 1.13, 21.11], [-2.99, 2.57, 21.11], [-4.48, 4.01, 21.11], [-2.99, 5.45, 21.11], [-2.99, 2.67, 23.18], [-4.48, 4.12, 23.18], [-2.99, 5.56, 23.18], [-4.48, 1.23, 23.18], [-4.48, 4.22, 25.26], [-2.99, 5.66, 25.26], [-4.48, 1.34, 25.26], [-2.99, 2.78, 25.26], [-5.97, -0.0, 27.33], [-4.48, 1.44, 27.33], [-5.97, 2.88, 27.33], [-4.48, 4.32, 27.33], [-0.0, 1.84, 6.6], [-1.49, 3.28, 6.6], [-0.0, 4.72, 6.6], [-1.49, 0.4, 6.6], [-1.49, 3.38, 8.68], [-0.0, 4.83, 8.68], [-1.49, 0.5, 8.68], [-0.0, 1.94, 8.68], [-0.0, 4.93, 10.75], [-1.49, 0.61, 10.75], [-0.0, 2.05, 10.75], [-1.49, 3.49, 10.75], [-1.49, 0.71, 12.82], [-0.0, 2.15, 12.82], [-1.49, 3.59, 12.82], [-0.0, 5.03, 12.82], [-0.0, 2.26, 14.89], [-1.49, 3.7, 14.89], [-0.0, 5.14, 14.89], [-1.49, 0.82, 14.89], [-1.49, 3.8, 16.97], [-0.0, 5.24, 16.97], [-1.49, 0.92, 16.97], [-0.0, 2.36, 16.97], [-0.0, 5.35, 19.04], [-1.49, 1.02, 19.04], [-0.0, 2.47, 19.04], [-1.49, 3.91, 19.04], [-1.49, 1.13, 21.11], [-0.0, 2.57, 21.11], [-1.49, 4.01, 21.11], [-0.0, 5.45, 21.11], [-0.0, 2.67, 23.18], [-1.49, 4.12, 23.18], [-0.0, 5.56, 23.18], [-1.49, 1.23, 23.18], [-1.49, 4.22, 25.26], [0.0, 5.66, 25.26], [-1.49, 1.34, 25.26], [-0.0, 2.78, 25.26], [-2.99, -0.0, 27.33], [-1.49, 1.44, 27.33], [-2.99, 2.88, 27.33], [-1.49, 4.32, 27.33], [-8.96, 1.84, 6.6], [-10.45, 3.28, 6.6], [-8.96, 4.72, 6.6], [-10.45, 0.4, 6.6], [-10.45, 3.38, 8.68], [-8.96, 4.83, 8.68], [-10.45, 0.5, 8.68], [-8.96, 1.94, 8.68], [-8.96, 4.93, 10.75], [-10.45, 0.61, 10.75], [-8.96, 2.05, 10.75], [-10.45, 3.49, 10.75], [-10.45, 0.71, 12.82], [-8.96, 2.15, 12.82], [-10.45, 3.59, 12.82], [-8.96, 5.03, 12.82], [-8.96, 2.26, 14.89], [-10.45, 3.7, 14.89], [-8.96, 5.14, 14.89], [-10.45, 0.82, 14.89], [-10.45, 3.8, 16.97], [-8.96, 5.24, 16.97], [-10.45, 0.92, 16.97], [-8.96, 2.36, 16.97], [-8.96, 5.35, 19.04], [-10.45, 1.02, 19.04], [-8.96, 2.47, 19.04], [-10.45, 3.91, 19.04], [-10.45, 1.13, 21.11], [-8.96, 2.57, 21.11], [-10.45, 4.01, 21.11], [-8.96, 5.45, 21.11], [-8.96, 2.67, 23.18], [-10.45, 4.12, 23.18], [-8.96, 5.56, 23.18], [-10.45, 1.23, 23.18], [-10.45, 4.22, 25.26], [-8.96, 5.66, 25.26], [-10.45, 1.34, 25.26], [-8.96, 2.78, 25.26], [0.0, 0.0, 27.33], [-10.45, 1.44, 27.33], [-11.94, 2.88, 27.33], [-10.45, 4.32, 27.33], [-5.84, 5.76, 39.48], [-3.85, 1.44, 39.48], [-3.85, 4.32, 39.48], [-5.84, 2.88, 39.48], [-3.85, 2.88, 37.53], [-5.84, 4.32, 37.53], [-5.84, 1.44, 37.53], [-3.85, 5.76, 37.53], [-5.84, 5.76, 35.58], [-3.85, 1.44, 35.58], [-3.85, 4.32, 35.58], [-5.84, 2.88, 35.58], [-3.85, 2.88, 33.63], [-5.84, 4.32, 33.63], [-5.84, 1.44, 33.63], [-3.85, 5.76, 33.63], [-5.84, 5.76, 31.68], [-3.85, 1.44, 31.68], [-3.85, 4.32, 31.68], [-5.84, 2.88, 31.68], [-3.85, 2.88, 29.73], [-5.84, 4.32, 29.73], [-5.84, 1.44, 29.73], [-3.85, 5.76, 29.73], [-9.82, 5.76, 39.48], [-7.83, 1.44, 39.48], [-7.83, 4.32, 39.48], [-9.82, 2.88, 39.48], [-7.83, 2.88, 37.53], [-9.82, 4.32, 37.53], [-9.82, 1.44, 37.53], [-7.83, 5.76, 37.53], [-9.82, 5.76, 35.58], [-7.83, 1.44, 35.58], [-7.83, 4.32, 35.58], [-9.82, 2.88, 35.58], [-7.83, 2.88, 33.63], [-9.82, 4.32, 33.63], [-9.82, 1.44, 33.63], [-7.83, 5.76, 33.63], [-9.82, 5.76, 31.68], [-7.83, 1.44, 31.68], [-7.83, 4.32, 31.68], [-9.82, 2.88, 31.68], [-7.83, 2.88, 29.73], [-9.82, 4.32, 29.73], [-9.82, 1.44, 29.73], [-7.83, 5.76, 29.73], [-1.86, 5.76, 39.48], [-11.81, 1.44, 39.48], [-11.81, 4.32, 39.48], [-1.86, 2.88, 39.48], [-11.81, 2.88, 37.53], [-1.86, 4.32, 37.53], [-1.86, 1.44, 37.53], [-11.81, 5.76, 37.53], [-1.86, 5.76, 35.58], [-11.81, 1.44, 35.58], [-11.81, 4.32, 35.58], [-1.86, 2.88, 35.58], [-11.81, 2.88, 33.63], [-1.86, 4.32, 33.63], [-1.86, 1.44, 33.63], [-11.81, 5.76, 33.63], [-1.86, 5.76, 31.68], [-11.81, 1.44, 31.68], [-11.81, 4.32, 31.68], [-1.86, 2.88, 31.68], [-11.81, 2.88, 29.73], [-1.86, 4.32, 29.73], [-1.86, 1.44, 29.73], [-11.81, 5.76, 29.73]], "relaxed_positions_A": [[-5.97, 1.84, 6.6], [-7.46, 3.28, 6.6], [-5.97, 4.72, 6.6], [-7.46, 0.4, 6.6], [-7.46, 3.38, 8.68], [-5.97, 4.83, 8.68], [-7.46, 0.5, 8.68], [-5.97, 1.94, 8.68], [-5.97, 4.93, 10.75], [-7.46, 0.61, 10.75], [-5.97, 2.05, 10.75], [-7.46, 3.49, 10.75], [-7.46, 0.71, 12.82], [-5.97, 2.15, 12.82], [-7.46, 3.59, 12.82], [-5.97, 5.03, 12.82], [-5.97, 2.26, 14.89], [-7.46, 3.7, 14.89], [-5.97, 5.14, 14.89], [-7.46, 0.82, 14.89], [-7.46, 3.8, 16.97], [-5.97, 5.24, 16.97], [-7.46, 0.92, 16.97], [-5.97, 2.36, 16.97], [-5.97, 5.35, 19.04], [-7.46, 1.02, 19.04], [-5.97, 2.47, 19.04], [-7.46, 3.91, 19.04], [-7.46, 1.13, 21.11], [-5.97, 2.57, 21.11], [-7.46, 4.01, 21.11], [-5.97, 5.45, 21.11], [-5.97, 2.67, 23.16], [-7.46, 4.11, 23.15], [-5.97, 5.56, 23.16], [-7.47, 1.23, 23.15], [-7.46, 4.2, 25.21], [-5.97, 5.66, 25.21], [-7.46, 1.33, 25.23], [-5.97, 2.78, 25.23], [-8.87, 0.01, 27.28], [-7.45, 1.48, 27.24], [-8.93, 2.9, 27.28], [-7.44, 4.32, 27.23], [-2.99, 1.84, 6.6], [-4.48, 3.28, 6.6], [-2.99, 4.72, 6.6], [-4.48, 0.4, 6.6], [-4.48, 3.38, 8.68], [-2.99, 4.83, 8.68], [-4.48, 0.5, 8.68], [-2.99, 1.94, 8.68], [-2.99, 4.93, 10.75], [-4.48, 0.61, 10.75], [-2.99, 2.05, 10.75], [-4.48, 3.49, 10.75], [-4.48, 0.71, 12.82], [-2.99, 2.15, 12.82], [-4.48, 3.59, 12.82], [-2.99, 5.03, 12.82], [-2.99, 2.26, 14.89], [-4.48, 3.7, 14.89], [-2.99, 5.14, 14.89], [-4.48, 0.82, 14.89], [-4.48, 3.8, 16.97], [-2.99, 5.24, 16.97], [-4.48, 0.92, 16.97], [-2.99, 2.36, 16.97], [-2.99, 5.35, 19.04], [-4.48, 1.02, 19.04], [-2.99, 2.47, 19.04], [-4.48, 3.91, 19.04], [-4.48, 1.13, 21.11], [-2.99, 2.57, 21.11], [-4.48, 4.01, 21.11], [-2.99, 5.45, 21.11], [-2.98, 2.68, 23.18], [-4.47, 4.11, 23.16], [-2.98, 5.56, 23.18], [-4.47, 1.23, 23.16], [-4.48, 4.2, 25.23], [-2.99, 5.66, 25.26], [-4.48, 1.33, 25.24], [-2.98, 2.78, 25.25], [-5.98, 0.02, 27.22], [-4.51, 1.47, 27.28], [-5.97, 2.89, 27.3], [-4.52, 4.33, 27.28], [0.0, 1.84, 6.6], [-1.49, 3.28, 6.6], [0.0, 4.72, 6.6], [-1.49, 0.4, 6.6], [-1.49, 3.38, 8.68], [0.0, 4.83, 8.68], [-1.49, 0.5, 8.68], [0.0, 1.94, 8.68], [0.0, 4.93, 10.75], [-1.49, 0.61, 10.75], [0.0, 2.05, 10.75], [-1.49, 3.49, 10.75], [-1.49, 0.71, 12.82], [0.0, 2.15, 12.82], [-1.49, 3.59, 12.82], [0.0, 5.03, 12.82], [0.0, 2.26, 14.89], [-1.49, 3.7, 14.89], [0.0, 5.14, 14.89], [-1.49, 0.82, 14.89], [-1.49, 3.8, 16.97], [0.0, 5.24, 16.97], [-1.49, 0.92, 16.97], [0.0, 2.36, 16.97], [0.0, 5.35, 19.04], [-1.49, 1.02, 19.04], [0.0, 2.47, 19.04], [-1.49, 3.91, 19.04], [-1.49, 1.13, 21.11], [0.0, 2.57, 21.11], [-1.49, 4.01, 21.11], [0.0, 5.45, 21.11], [-0.0, 2.68, 23.19], [-1.49, 4.12, 23.19], [-0.0, 5.56, 23.19], [-1.49, 1.23, 23.2], [-1.49, 4.22, 25.27], [0.0, 5.67, 25.29], [-1.49, 1.33, 25.28], [0.0, 2.79, 25.29], [-3.06, 0.01, 27.32], [-1.52, 1.46, 27.37], [-3.0, 2.9, 27.3], [-1.52, 4.34, 27.37], [-8.96, 1.84, 6.6], [-10.45, 3.28, 6.6], [-8.96, 4.72, 6.6], [-10.45, 0.4, 6.6], [-10.45, 3.38, 8.68], [-8.96, 4.83, 8.68], [-10.45, 0.5, 8.68], [-8.96, 1.94, 8.68], [-8.96, 4.93, 10.75], [-10.45, 0.61, 10.75], [-8.96, 2.05, 10.75], [-10.45, 3.49, 10.75], [-10.45, 0.71, 12.82], [-8.96, 2.15, 12.82], [-10.45, 3.59, 12.82], [-8.96, 5.03, 12.82], [-8.96, 2.26, 14.89], [-10.45, 3.7, 14.89], [-8.96, 5.14, 14.89], [-10.45, 0.82, 14.89], [-10.45, 3.8, 16.97], [-8.96, 5.24, 16.97], [-10.45, 0.92, 16.97], [-8.96, 2.36, 16.97], [-8.96, 5.35, 19.04], [-10.45, 1.02, 19.04], [-8.96, 2.47, 19.04], [-10.45, 3.91, 19.04], [-10.45, 1.13, 21.11], [-8.96, 2.57, 21.11], [-10.45, 4.01, 21.11], [-8.96, 5.45, 21.11], [-8.96, 2.68, 23.17], [-10.45, 4.12, 23.19], [-8.96, 5.56, 23.18], [-10.45, 1.23, 23.2], [-10.45, 4.22, 25.26], [-8.95, 5.66, 25.24], [-10.45, 1.33, 25.27], [-8.96, 2.78, 25.23], [0.01, 0.02, 27.38], [-10.4, 1.46, 27.37], [-11.93, 2.91, 27.38], [-10.4, 4.34, 27.37], [-5.88, 5.78, 39.39], [-3.89, 1.45, 39.39], [-3.89, 4.34, 39.39], [-5.88, 2.89, 39.39], [-3.89, 2.89, 37.44], [-5.88, 4.34, 37.44], [-5.88, 1.45, 37.44], [-3.89, 5.78, 37.44], [-5.88, 5.78, 35.49], [-3.89, 1.45, 35.49], [-3.89, 4.34, 35.49], [-5.88, 2.89, 35.49], [-3.9, 2.89, 33.55], [-5.88, 4.33, 33.53], [-5.88, 1.46, 33.53], [-3.91, 5.78, 33.53], [-5.88, 5.78, 31.56], [-3.88, 1.48, 31.58], [-3.87, 4.31, 31.59], [-5.88, 2.9, 31.51], [-3.89, 2.9, 29.7], [-5.85, 4.4, 29.49], [-5.85, 1.4, 29.5], [-3.82, 5.78, 29.8], [-9.86, 5.78, 39.39], [-7.87, 1.45, 39.39], [-7.87, 4.34, 39.39], [-9.86, 2.89, 39.39], [-7.87, 2.89, 37.44], [-9.86, 4.34, 37.44], [-9.86, 1.45, 37.44], [-7.87, 5.78, 37.44], [-9.86, 5.78, 35.49], [-7.87, 1.45, 35.49], [-7.87, 4.34, 35.49], [-9.86, 2.89, 35.49], [-7.86, 2.9, 33.53], [-9.84, 4.34, 33.51], [-9.84, 1.45, 33.51], [-7.85, 5.78, 33.5], [-9.85, 5.78, 31.52], [-7.88, 1.48, 31.54], [-7.89, 4.31, 31.54], [-9.86, 2.89, 31.53], [-7.86, 2.9, 29.63], [-10.01, 4.3, 29.32], [-10.01, 1.49, 29.31], [-7.91, 5.78, 29.74], [-1.9, 5.78, 39.39], [-11.85, 1.45, 39.39], [-11.85, 4.34, 39.39], [-1.9, 2.89, 39.39], [-11.85, 2.89, 37.44], [-1.9, 4.34, 37.44], [-1.9, 1.45, 37.44], [-11.85, 5.78, 37.44], [-1.9, 5.78, 35.49], [-11.85, 1.45, 35.49], [-11.85, 4.34, 35.49], [-1.9, 2.89, 35.49], [-11.85, 2.9, 33.6], [-1.91, 4.34, 33.52], [-1.91, 1.46, 33.52], [-11.85, 5.78, 33.61], [-1.91, 5.78, 31.54], [-11.85, 1.43, 31.72], [-11.85, 4.35, 31.71], [-1.91, 2.89, 31.54], [-11.87, 2.88, 29.98], [-1.79, 4.3, 29.32], [-1.79, 1.48, 29.31], [-11.87, 5.78, 29.92]], "largest_force_eV_per_A": 0.049}, "run_times": ["structure search with the learned potential PET-MAD and D3 (248 atoms): 109 s on 16 vCPUs (AMD EPYC).", "r²SCAN+rVV10 potentials and edges of a bulk crystal in our DFT code (4 atoms): 5 s on 16 vCPUs (AMD EPYC).", "HSE06 band edges of a bulk crystal in our DFT code (4 atoms): 26 s on 16 vCPUs (Intel Xeon).", "r²SCAN+rVV10 relaxation of a slab in our DFT code, 2 runs (248 atoms): 3,634 to 4,037 s each on 60 vCPUs (Intel Xeon).", "r²SCAN+rVV10 single point of a slab in our DFT code, 2 runs (176 to 248 atoms): 166 to 622 s each on 60 vCPUs (AMD EPYC, Intel Xeon).", "r²SCAN+rVV10 relaxation of a slab in our DFT code, 2 runs (72 to 176 atoms): 510 to 876 s each on 16 vCPUs (AMD EPYC, Intel Xeon).", "r²SCAN+rVV10 single point of a slab in our DFT code (72 atoms): 116 s on 16 vCPUs (Intel Xeon)."]}